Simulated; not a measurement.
{"material": "amorphous Si₅₀Al₃₂Mg₁₈ oxide", "family": "silicate, aluminate and oxynitride glasses", "design": {"Al": 32, "Mg": 18, "Sr": 0, "La": 0, "Y": 0, "Sc": 0, "Ta": 0, "Ti": 0, "nitrogen": 0}, "nominal_atomic_percent": {"Si": 18.8, "Al": 12.03, "Mg": 6.77, "O": 62.41}, "method": "One small cell of this glass, which a learned potential quenched from the melt. r²SCAN in the DFT code relaxed the atoms without spin, in a cell whose volume the potential had set, and HSE06 was run on the result. A gap lies between a cell's highest filled and lowest empty levels at Γ, so tail and defect states count. The formation energy is from the elements' crystals and O₂ and N₂ molecules, with no correction. The quench is many orders of magnitude faster than any real melt's, and the glass has no hydrogen or pores, so a deposited film may be denser or lighter. This composition may crystallise or unmix when it is really melted.", "check_against_measurements": "None of these values has been checked against measurements.", "atoms_in_the_cell": {"Al": 10, "Mg": 5, "O": 50, "Si": 15}, "shows_crystalline_order": false, "formation_energy_ev_per_atom": -2.972, "r2scan_gap_ev": 4.162, "hse06_gap_ev": 5.279, "relaxation": {"converged": true, "steps": 7, "energy_change_ev": -0.083, "largest_force_left_ev_per_angstrom": 0.052}, "structure_from_the_learned_potential": {"cubic_cell_side_angstrom": 10.206, "positions_angstrom": {"Al": [[3.201, 9.357, 9.449], [3.185, 3.31, 4.112], [2.855, 0.237, 4.14], [4.866, 3.186, 6.957], [7.833, 2.903, 5.777], [8.81, 5.645, 8.98], [1.927, 2.169, 6.249], [6.23, 5.24, 7.487], [10.143, 1.376, 0.898], [1.1, 9.708, 6.986]], "Mg": [[2.843, 2.212, 1.37], [8.684, 8.573, 8.688], [1.896, 7.619, 4.632], [4.009, 4.666, 9.605], [7.452, 2.673, 8.995]], "O": [[6.915, 9.155, 8.61], [0.794, 1.905, 7.516], [4.787, 6.981, 2.576], [6.294, 6.934, 7.347], [0.808, 8.223, 6.098], [3.599, 2.638, 5.903], [5.225, 9.121, 6.526], [8.797, 7.202, 5.128], [4.55, 6.269, 0.179], [0.74, 5.834, 5.63], [8.337, 9.292, 0.673], [1.932, 0.465, 5.681], [3.75, 0.705, 10.039], [2.364, 6.356, 3.18], [8.724, 6.925, 10.173], [6.433, 1.066, 0.064], [8.204, 7.433, 2.588], [0.215, 4.905, 3.251], [2.585, 3.933, 2.489], [1.196, 5.397, 0.831], [9.066, 4.038, 5.399], [1.455, 3.381, 5.01], [9.351, 6.817, 7.705], [7.369, 4.694, 8.712], [6.45, 8.043, 4.446], [0.359, 8.001, 1.541], [2.314, 4.032, 9.018], [3.019, 8.451, 0.936], [5.676, 8.744, 0.954], [4.259, 4.738, 4.24], [4.425, 8.355, 8.822], [4.616, 4.692, 7.779], [3.071, 1.723, 3.319], [6.856, 0.29, 2.438], [5.419, 2.134, 8.282], [0.996, 2.755, 0.697], [1.915, 9.141, 3.336], [3.923, 7.308, 4.961], [9.616, 9.971, 7.568], [8.654, 9.589, 4.044], [1.86, 9.411, 8.456], [8.315, 2.108, 7.297], [9.204, 1.487, 9.584], [9.859, 4.332, 9.239], [7.641, 1.785, 4.498], [9.229, 1.401, 2.358], [4.399, 9.732, 4.189], [1.268, 0.214, 1.096], [4.541, 3.001, 0.463], [6.411, 3.817, 6.276]], "Si": [[9.942, 6.998, 6.223], [1.057, 4.108, 9.956], [4.568, 7.553, 1.05], [8.969, 7.851, 1.247], [7.998, 8.11, 4.064], [3.98, 6.201, 3.704], [4.971, 1.719, 9.798], [5.06, 8.581, 5.039], [5.733, 8.364, 7.894], [9.566, 1.344, 7.997], [0.243, 4.479, 4.821], [1.556, 5.137, 2.361], [8.118, 0.794, 3.35], [6.794, 9.905, 0.933], [1.616, 9.001, 1.742]]}}, "structure_relaxed_by_dft": {"cubic_cell_side_angstrom": 10.206, "positions_angstrom": {"Al": [[3.203, 9.311, 9.421], [3.219, 3.3, 4.111], [2.87, 0.232, 4.147], [4.882, 3.191, 6.952], [7.837, 2.903, 5.768], [8.791, 5.645, 8.982], [1.943, 2.163, 6.258], [6.227, 5.257, 7.466], [10.157, 1.415, 0.908], [1.086, 9.708, 7.003]], "Mg": [[2.859, 2.215, 1.366], [8.647, 8.58, 8.66], [1.905, 7.592, 4.656], [3.988, 4.679, 9.589], [7.44, 2.687, 8.987]], "O": [[6.89, 9.176, 8.596], [0.803, 1.885, 7.515], [4.778, 7.006, 2.621], [6.328, 6.948, 7.334], [0.789, 8.221, 6.095], [3.622, 2.604, 5.906], [5.205, 9.139, 6.523], [8.789, 7.186, 5.115], [4.52, 6.255, 0.231], [0.743, 5.837, 5.612], [8.308, 9.314, 0.67], [1.953, 0.448, 5.695], [3.749, 0.676, 9.969], [2.369, 6.325, 3.218], [8.73, 6.965, 10.146], [6.409, 1.08, 0.096], [8.188, 7.432, 2.574], [0.238, 4.86, 3.241], [2.651, 3.937, 2.494], [1.249, 5.405, 0.836], [9.094, 4.031, 5.422], [1.477, 3.377, 5.011], [9.328, 6.802, 7.683], [7.348, 4.701, 8.705], [6.458, 8.047, 4.458], [0.333, 8.057, 1.536], [2.292, 4.04, 8.998], [3.004, 8.453, 0.937], [5.652, 8.744, 0.957], [4.277, 4.738, 4.287], [4.412, 8.303, 8.787], [4.627, 4.693, 7.771], [3.082, 1.711, 3.319], [6.836, 0.268, 2.468], [5.444, 2.129, 8.268], [1.009, 2.793, 0.719], [1.92, 9.127, 3.343], [3.931, 7.298, 4.992], [9.598, 9.982, 7.564], [8.666, 9.585, 4.041], [1.817, 9.374, 8.481], [8.327, 2.13, 7.302], [9.216, 1.509, 9.583], [9.846, 4.345, 9.27], [7.644, 1.775, 4.499], [9.217, 1.399, 2.351], [4.412, 9.726, 4.165], [1.294, 0.254, 1.116], [4.505, 2.992, 0.407], [6.419, 3.82, 6.263]], "Si": [[9.938, 6.989, 6.213], [1.062, 4.128, 9.958], [4.558, 7.542, 1.09], [8.95, 7.886, 1.234], [8.001, 8.109, 4.052], [3.986, 6.194, 3.739], [4.957, 1.708, 9.767], [5.061, 8.59, 5.038], [5.731, 8.364, 7.876], [9.562, 1.35, 7.995], [0.259, 4.464, 4.815], [1.585, 5.108, 2.365], [8.111, 0.785, 3.346], [6.76, 9.916, 0.949], [1.619, 9.025, 1.745]]}}, "run_times": ["a learned potential's quench at 7 K/ps in LAMMPS, 4 melts to a run, 4 runs (399 atoms): 4,432 to 5,170 s each on 4 vCPUs (AMD EPYC).", "a learned potential's quench of 6 small cells in LAMMPS (80 atoms): 225 s on 4 vCPUs (AMD EPYC).", "r²SCAN relaxation, 6 runs (80 to 83 atoms): 23 to 37 s each on 16 vCPUs (Intel Xeon).", "r²SCAN single point, 6 runs (80 to 83 atoms): 7 to 12 s each on 16 vCPUs (Intel Xeon).", "HSE06 single point, 6 runs (80 to 83 atoms): 22 to 35 s each on 16 vCPUs (Intel Xeon)."]}